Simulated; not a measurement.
{"material": "P6₃/m Nb₃Se₄(10-10) on I222 Ag₂BaSnSe₄(001)", "family": "metals on semiconductors and insulators", "design": {"substrate": "Ag2BaSnSe4", "film": "Nb3Se4", "fit": 1}, "method": "One abrupt interface between two stoichiometric slabs in vacuum, at 0 K, with the film strained to the substrate. Indices are on the axes of each space group's standard setting. Each crystal was relaxed beforehand in r²SCAN+rVV10 in VASP. The learned potential PET-MAD ranked its faces and endings, and with D3 chose the arrangement, and but for magnetic metals and some other magnets set the film's thinning and inner displacements and each slab's far face, which DFT holds as they are. r²SCAN+rVV10 in our DFT code (PAW, 480 eV, dipole correction) relaxed up to 6 Å on each side of the interface, and the same atoms of each slab alone, for up to three pairs of endings. The values are those of the pair with the highest work of separation less the cost of its two cuts, which is the potential's less what the bare slabs gain in DFT. Band edges are those of the unstrained bulk crystals in HSE06, plus any spin–orbit shift from r²SCAN in VASP, lined up by the atoms' potentials in each slab's middle, and followed to the interface along any field there.", "check_against_measurements": {"summary": "The barriers were compared with published measurements on 249 pairs, whatever face was measured and with a pair's two barriers related by its measured gap, and were 0.45 eV off for electrons and 0.53 for holes (root mean square), with the largest misses on wide gaps. Their differences between two substrates under one metal beat predicting none, though for electrons only narrowly without the gaps of over 5 eV, but those between two metals on one substrate didn't: they were 0.44 eV off against 0.38, though 70% of those measured at 0.2 eV or more had the right sign. The works were compared with those of 62 pairs, mostly from liquid drops on ceramics or glass and then raised by 28% (the median by which the solid metals' calculated surface energies exceed their liquids' measured surface tensions), and were 0.76 J/m² too high on average, most of all on nitrides, SiC and diamond, and their differences were worse than predicting none (1.04 against 0.54 J/m²). The dipole is unchecked. Where two metals' barriers were calculated to differ by 0.65 eV or more, the measured difference was typically a third of that, so a ranking of metals is the calculation's, and may not hold in real contacts. The 25 electron barriers that were calculated at 0.6 eV or less, with 1.5 eV or more for holes, were 0.5 eV too low on average. About a fifth of the library was added after this comparison: most of its magnets, ordered alloys and semimetals, every crystal of over 24 atoms, and those with Pr, Nd or a noble gas. Eleven electron barriers with those metals, seven of them Cr's, were then 0.77 eV off, or 0.43 without Cr on BN, which was 2.2 eV too low. Three more were stopped unfinished.", "properties": {"electron barrier": {"bar": "missed, with an error in a change of substrate of 0.63 eV, against a bar of 0.40 and 1.31 for predicting no change", "least_change_taken_as_resolved": "0.65 eV"}, "hole barrier": {"bar": "missed, with an error in a change of substrate of 0.80 eV, against a bar of 0.40 and 1.71 for predicting no change", "least_change_taken_as_resolved": "0.8 eV"}}, "failed": {"a barrier's change between two metals on one substrate": "an error of 0.44 eV, against a bar of 0.40 and 0.38 for predicting no change", "work of separation": "an error in a change of 1.04 J/m², against a bar of 0.45 and 0.54 for predicting no change"}}, "known_limit": "Against measurements of liquid metals on crystals with a gap, this method's works of separation did worse than predicting no change. They are those of ideal, clean faces, and can be many times the measured ones, above all on diamond, SiC and nitrides.", "warnings": ["Nothing tests how far the two crystals would react in time, or whether this interface could be grown. Other faces, endings or oxygen contents can give very different values."], "caution": "Some of these results are doubtful; see the notes after them.", "substrate": {"formula": "Ag2BaSnSe4", "space_group": "I222", "lattice_lengths_A": [7.139, 7.479, 8.349], "face": "(001)", "cells_in_the_ending": 1, "outer_planes_before_relaxing": "AgSe₂, BaSn at 1.5 Å, AgSe₂ at 3.0 Å", "on_the_relaxed_bare_face": "each element's outermost atom lies at a depth of 0.0 Å for Se, 0.2 Å for Ag, 1.3 Å for Sn and 1.6 Å for Ba", "hse06_gap_eV": 0.87, "r2scan_rvv10_gap_without_spin_orbit_coupling_eV": 0.39, "spin_orbit_coupling_included": true, "bare_ionisation_energy_eV": 4.87, "bare_electron_affinity_eV": 4.0}, "film": {"formula": "Nb3Se4", "space_group": "P6_3/m", "lattice_lengths_A": [10.063, 10.063, 3.47], "face": "(10-10)", "cells_in_the_ending": 1, "outer_planes_before_relaxing": "Nb, Se at 0.4 Å, Se at 1.5 Å, Nb at 1.9 Å", "on_the_relaxed_bare_face": "each element's outermost atom lies at a depth of 0.0 Å for Nb and 0.1 Å for Se", "note": "The lattice lengths are the unstrained crystal's, and the bare levels the strained film's.", "bare_work_function_eV": 3.65}, "fit": "3 cells of Nb₃Se₄(10-10) on 2 of Ag₂BaSnSe₄(001), with [0001] along [110], in 106.8 Å² and 180 atoms; the film is strained by +3.9% and −1.9% in the plane and −0.3% along its normal", "values": {"electron_barrier_eV": 0.76, "hole_barrier_eV": 0.11, "work_of_separation_J_per_m2": 1.01, "shortest_distance_across_A": 2.55, "interface_dipole_eV": -1.12}, "standard_errors": {"electron_barrier_eV": 0.2, "hole_barrier_eV": 0.2, "interface_dipole_eV": 0.2}, "definitions": {"electron_barrier_eV": "The substrate's conduction edge less the Fermi level.", "hole_barrier_eV": "The Fermi level less the substrate's valence edge.", "work_of_separation_J_per_m2": "The energy to part the interface into two relaxed slabs, with the film still strained.", "shortest_distance_across_A": "The shortest distance between an atom of the substrate and one of the film.", "interface_dipole_eV": "How far joining raises the film's levels against the substrate's, from where a common vacuum level puts them.", "standard_errors": "Rough allowances for tied endings, a field in a slab, charge in r²SCAN's bands or a semimetal's gap on the k-mesh. They aren't statistical, and leave out the method's own error."}, "search": ["the learned potential PET-MAD, with D3's dispersion, relaxed 32 placings of 2 pairs of endings, and has a work of separation of 1.13 J/m² for this one", "Ag₂BaSnSe₄ ends, before relaxing and in one cell of its face, in AgSe₂, BaSn at 1.5 Å, AgSe₂ at 3.0 Å", "Nb₃Se₄ ends, before relaxing and in one cell of its face, in Nb, Se at 0.4 Å, Se at 1.5 Å, Nb at 1.9 Å"], "other_endings": ["in the same DFT with Nb₃Se₄ ending in Se, Se₂ at 0.5 Å, Nb at 0.9 Å, Nb₂ at 1.9 Å, which ranks 0.63 J/m² behind: electron barrier 0.69 eV, hole barrier 0.18 eV, dipole +0.34 eV and work of separation 0.37 J/m², with a bare work function of 5.03 eV for Nb₃Se₄ and Se–Ag nearest across (its joined cell's furthest atom, of Se, moved 0.35 Å; less sure, for charge in r²SCAN's own bands)"], "bonding": "shortest distance across 2.55 Å (Nb–Se, the film's atom first); contacts within 1.17 times their covalent radii and 0.7 Å of both atoms' shortest: Nb–Se 3.7 per nm² at 2.55–2.76 Å, Nb–Ag 1.9 per nm² at 2.81–2.99 Å, Se–Ba 0.9 per nm² at 3.36 Å", "structure": {"cell_A": [[7.139, 7.479, 0.0], [-7.139, 7.479, 0.0], [0.0, 0.0, 56.0]], "symbols": "Ag Se Se Ba Sn Se Se Ag Ag Se Se Ba Sn Se Se Ag Ag Se Se Ba Sn Se Se Ag Ag Se Se Ba Sn Se Se Ag Ag Se Se Ba Sn Se Se Ag Ag Se Se Ba Sn Se Se Ag Ag Se Se Ba Sn Se Se Ag Ag Se Se Ba Sn Se Se Ag Ag Se Se Ba Sn Se Se Ag Ag Se Se Ba Sn Se Se Ag Ag Se Se Ba Sn Se Se Ag Ag Se Se Ba Sn Se Se Ag Se Se Se Nb Nb Nb Nb Se Se Se Nb Se Se Nb Se Se Se Nb Nb Nb Nb Se Se Se Nb Se Se Nb Se Se Se Nb Nb Nb Nb Se Se Se Nb Se Se Nb Se Se Se Nb Nb Nb Nb Se Se Se Nb Se Se Nb Se Se Se Nb Nb Nb Nb Se Se Se Nb Se Se Nb Se Se Se Nb Nb Nb Nb Se Se Se Nb Se Se Nb", "substrate_atoms": 96, "positions_from_the_learned_potential_A": [[-0.01, 0.02, 7.59], [-2.0, 8.98, 7.44], [1.98, 6.0, 7.44], [-0.0, 3.74, 9.05], [-3.58, 7.49, 8.77], [4.99, 6.0, 10.31], [-5.0, 8.97, 10.32], [0.0, 0.0, 10.52], [3.57, 3.75, 11.55], [1.46, 5.24, 11.65], [-1.46, 9.72, 11.65], [-3.57, 7.48, 13.08], [0.0, 3.74, 13.08], [1.46, 2.26, 14.53], [-1.46, 12.7, 14.53], [3.57, 3.74, 14.57], [0.0, 0.0, 15.76], [-2.1, 8.96, 15.8], [2.1, 6.0, 15.8], [0.0, 3.74, 17.26], [-3.57, 7.48, 17.26], [5.03, 6.0, 18.71], [-5.03, 8.96, 18.71], [0.0, 0.0, 18.75], [3.57, 3.74, 19.94], [1.46, 5.22, 19.98], [-1.46, 9.74, 19.98], [-3.57, 7.48, 21.43], [0.0, 3.74, 21.43], [1.46, 2.26, 22.88], [-1.46, 12.7, 22.88], [3.57, 3.74, 22.92], [7.14, 7.48, 24.11], [-2.1, 8.96, 24.15], [2.1, 6.0, 24.15], [0.0, 3.74, 25.61], [-3.57, 7.48, 25.61], [5.04, 5.97, 27.04], [-5.06, 8.98, 27.0], [-0.06, 7.62, 27.4], [3.58, 3.79, 28.21], [1.41, 5.16, 28.31], [-1.43, 9.88, 28.41], [-3.54, 7.59, 29.52], [0.07, 3.55, 29.77], [1.55, 2.05, 31.17], [-1.8, 12.77, 31.42], [3.42, 3.73, 31.25], [-0.01, 7.49, 7.59], [5.14, 8.98, 7.44], [-5.15, 6.0, 7.44], [-0.0, 11.22, 9.05], [3.56, 7.49, 8.77], [-2.15, 6.0, 10.31], [2.14, 8.97, 10.32], [0.0, 7.48, 10.52], [-3.57, 3.75, 11.55], [1.46, 12.72, 11.65], [-1.46, 2.24, 11.65], [3.57, 7.48, 13.08], [0.0, 11.22, 13.08], [1.46, 9.74, 14.53], [-1.46, 5.22, 14.53], [3.57, 11.22, 14.57], [0.0, 7.48, 15.76], [5.03, 8.96, 15.8], [-5.03, 6.0, 15.8], [0.0, 11.22, 17.26], [3.57, 7.48, 17.26], [-2.1, 6.0, 18.71], [2.1, 8.96, 18.71], [0.0, 7.48, 18.75], [3.57, 11.22, 19.94], [1.46, 12.7, 19.98], [-1.46, 2.26, 19.98], [3.57, 7.48, 21.43], [0.0, 11.22, 21.43], [1.46, 9.74, 22.88], [-1.46, 5.22, 22.88], [3.57, 11.22, 22.92], [0.0, 7.48, 24.11], [5.03, 8.96, 24.15], [-5.03, 6.0, 24.15], [0.0, 11.22, 25.61], [3.57, 7.48, 25.61], [-2.07, 5.99, 27.0], [2.12, 8.99, 27.05], [0.05, 14.86, 27.22], [-3.57, 3.82, 27.92], [1.38, 12.67, 28.61], [-1.49, 2.19, 28.28], [3.56, 7.41, 29.72], [-0.13, 11.11, 30.38], [0.38, 7.87, 30.74], [-1.79, 5.15, 30.82], [2.62, 11.07, 30.57], [-4.98, 6.24, 48.56], [3.13, 10.13, 48.23], [5.8, 7.46, 48.05], [-1.47, 2.52, 47.5], [0.52, 12.92, 46.77], [-3.8, 4.96, 46.65], [5.23, 7.97, 45.53], [-2.1, 3.08, 45.11], [-6.4, 7.69, 45.23], [1.68, 11.66, 44.83], [0.1, 13.38, 43.26], [5.4, 7.69, 42.84], [-4.95, 6.27, 41.8], [0.35, 0.59, 41.38], [-1.3, 2.33, 39.9], [-0.36, 13.83, 39.4], [2.46, 10.96, 39.36], [-4.85, 6.06, 39.02], [4.19, 9.02, 38.1], [-0.18, 1.15, 37.86], [1.72, 11.61, 36.94], [-5.57, 6.71, 36.6], [-2.78, 3.85, 36.59], [5.3, 7.86, 36.06], [3.63, 9.6, 34.62], [1.8, 11.43, 34.12], [-1.39, 2.48, 33.22], [-3.11, 4.27, 32.86], [-0.22, 11.23, 48.56], [0.75, 7.64, 48.23], [3.42, 4.96, 48.05], [3.29, 7.51, 47.5], [-1.86, 10.42, 46.77], [0.96, 9.94, 46.65], [2.85, 5.48, 45.53], [2.66, 8.06, 45.11], [-1.64, 12.67, 45.23], [-0.7, 9.16, 44.83], [-2.28, 10.88, 43.26], [3.02, 5.2, 42.84], [-0.19, 11.25, 41.8], [5.11, 5.57, 41.38], [3.46, 7.31, 39.9], [-2.74, 11.33, 39.4], [0.08, 8.47, 39.36], [-0.09, 11.05, 39.02], [1.81, 6.53, 38.1], [4.58, 6.15, 37.86], [-0.65, 9.13, 36.94], [-0.82, 11.7, 36.6], [1.98, 8.85, 36.58], [2.93, 5.38, 36.05], [1.28, 7.16, 34.63], [-0.6, 8.96, 34.11], [3.29, 7.59, 33.06], [1.45, 9.3, 32.64], [-2.6, 8.74, 48.56], [-1.63, 5.14, 48.23], [1.04, 2.47, 48.05], [0.91, 5.01, 47.5], [-4.24, 7.93, 46.77], [-1.42, 7.45, 46.65], [0.47, 2.98, 45.53], [0.28, 5.57, 45.11], [-4.02, 10.18, 45.23], [-3.08, 6.67, 44.83], [-4.66, 8.39, 43.26], [0.64, 2.71, 42.84], [-2.57, 8.76, 41.8], [2.73, 3.08, 41.38], [1.08, 4.82, 39.9], [-5.12, 8.84, 39.4], [-2.3, 5.98, 39.36], [-2.47, 8.55, 39.02], [-0.57, 4.04, 38.1], [2.21, 3.67, 37.86], [-3.03, 6.64, 36.95], [-3.2, 9.21, 36.6], [-0.38, 6.36, 36.58], [0.56, 2.86, 36.07], [-1.08, 4.59, 34.69], [-2.91, 6.47, 34.13], [1.01, 5.02, 33.2], [-0.73, 6.77, 32.73]], "relaxed_positions_A": [[-0.01, 0.02, 7.59], [-2.0, 8.98, 7.44], [1.98, 6.0, 7.44], [-0.0, 3.74, 9.05], [-3.58, 7.49, 8.77], [4.99, 6.0, 10.31], [-5.0, 8.97, 10.32], [0.0, 0.0, 10.52], [3.57, 3.75, 11.55], [1.46, 5.24, 11.65], [-1.46, 9.72, 11.65], [-3.57, 7.48, 13.08], [0.0, 3.74, 13.08], [1.46, 2.26, 14.53], [-1.46, 12.7, 14.53], [3.57, 3.74, 14.57], [0.0, 0.0, 15.76], [-2.1, 8.96, 15.8], [2.1, 6.0, 15.8], [0.0, 3.74, 17.26], [-3.57, 7.48, 17.26], [5.03, 6.0, 18.71], [-5.03, 8.96, 18.71], [0.0, 0.0, 18.75], [3.57, 3.74, 19.94], [1.46, 5.22, 19.98], [-1.46, 9.74, 19.98], [-3.57, 7.48, 21.43], [0.0, 3.74, 21.43], [1.46, 2.26, 22.88], [-1.46, 12.7, 22.88], [3.57, 3.74, 22.92], [7.14, 7.48, 24.11], [-2.1, 8.96, 24.15], [2.1, 6.0, 24.15], [0.0, 3.74, 25.61], [-3.57, 7.48, 25.61], [5.04, 5.97, 27.02], [-5.06, 8.97, 27.0], [-0.08, 7.64, 27.34], [3.55, 3.81, 28.23], [1.38, 5.16, 28.38], [-1.43, 9.93, 28.37], [-3.51, 7.63, 29.52], [0.06, 3.52, 29.81], [1.54, 2.0, 31.18], [-1.76, 12.69, 31.49], [3.41, 3.69, 31.25], [-0.01, 7.49, 7.59], [5.14, 8.98, 7.44], [-5.15, 6.0, 7.44], [-0.0, 11.22, 9.05], [3.56, 7.49, 8.77], [-2.15, 6.0, 10.31], [2.14, 8.97, 10.32], [0.0, 7.48, 10.52], [-3.57, 3.75, 11.55], [1.46, 12.72, 11.65], [-1.46, 2.24, 11.65], [3.57, 7.48, 13.08], [0.0, 11.22, 13.08], [1.46, 9.74, 14.53], [-1.46, 5.22, 14.53], [3.57, 11.22, 14.57], [0.0, 7.48, 15.76], [5.03, 8.96, 15.8], [-5.03, 6.0, 15.8], [0.0, 11.22, 17.26], [3.57, 7.48, 17.26], [-2.1, 6.0, 18.71], [2.1, 8.96, 18.71], [0.0, 7.48, 18.75], [3.57, 11.22, 19.94], [1.46, 12.7, 19.98], [-1.46, 2.26, 19.98], [3.57, 7.48, 21.43], [0.0, 11.22, 21.43], [1.46, 9.74, 22.88], [-1.46, 5.22, 22.88], [3.57, 11.22, 22.92], [0.0, 7.48, 24.11], [5.03, 8.96, 24.15], [-5.03, 6.0, 24.15], [0.0, 11.22, 25.61], [3.57, 7.48, 25.61], [-2.08, 5.99, 27.0], [2.12, 8.97, 27.07], [0.05, 14.86, 27.2], [-3.57, 3.83, 27.9], [1.42, 12.69, 28.63], [-1.51, 2.2, 28.31], [3.62, 7.37, 29.74], [-0.09, 11.12, 30.32], [0.31, 7.9, 30.71], [-1.81, 5.11, 30.8], [2.68, 10.95, 30.53], [-4.98, 6.25, 48.58], [3.12, 10.14, 48.25], [5.8, 7.47, 48.07], [-1.48, 2.53, 47.51], [0.52, 12.93, 46.79], [-3.81, 4.97, 46.67], [5.22, 7.98, 45.55], [-2.11, 3.09, 45.13], [-6.4, 7.7, 45.25], [1.68, 11.67, 44.85], [0.09, 13.39, 43.27], [5.39, 7.71, 42.86], [-4.96, 6.28, 41.81], [0.35, 0.6, 41.4], [-1.3, 2.34, 39.92], [-0.36, 13.84, 39.41], [2.45, 10.98, 39.38], [-4.86, 6.07, 39.04], [4.18, 9.04, 38.11], [-0.19, 1.15, 37.87], [1.71, 11.61, 36.94], [-5.58, 6.7, 36.59], [-2.77, 3.85, 36.58], [5.3, 7.85, 36.07], [3.65, 9.61, 34.6], [1.78, 11.4, 34.08], [-1.38, 2.47, 33.2], [-3.12, 4.28, 32.86], [-0.22, 11.24, 48.58], [0.74, 7.65, 48.25], [3.42, 4.98, 48.07], [3.28, 7.52, 47.51], [-1.86, 10.44, 46.79], [0.95, 9.96, 46.67], [2.84, 5.49, 45.55], [2.65, 8.07, 45.13], [-1.64, 12.69, 45.25], [-0.7, 9.18, 44.85], [-2.29, 10.9, 43.27], [3.01, 5.21, 42.86], [-0.2, 11.27, 41.81], [5.11, 5.59, 41.4], [3.46, 7.33, 39.92], [-2.74, 11.35, 39.41], [0.07, 8.48, 39.38], [-0.1, 11.06, 39.04], [1.8, 6.54, 38.11], [4.57, 6.15, 37.87], [-0.66, 9.13, 36.95], [-0.83, 11.7, 36.6], [1.98, 8.85, 36.56], [2.93, 5.37, 36.06], [1.25, 7.12, 34.62], [-0.6, 8.95, 34.16], [3.27, 7.57, 33.07], [1.38, 9.23, 32.6], [-2.6, 8.75, 48.58], [-1.64, 5.15, 48.25], [1.04, 2.48, 48.07], [0.9, 5.03, 47.51], [-4.24, 7.94, 46.79], [-1.43, 7.46, 46.67], [0.46, 3.0, 45.55], [0.27, 5.58, 45.13], [-4.02, 10.19, 45.25], [-3.08, 6.68, 44.85], [-4.67, 8.4, 43.27], [0.63, 2.72, 42.86], [-2.58, 8.77, 41.81], [2.73, 3.09, 41.4], [1.08, 4.83, 39.92], [-5.12, 8.85, 39.41], [-2.31, 5.99, 39.38], [-2.48, 8.57, 39.04], [-0.58, 4.05, 38.11], [2.2, 3.66, 37.88], [-3.04, 6.65, 36.96], [-3.21, 9.21, 36.61], [-0.39, 6.35, 36.59], [0.56, 2.85, 36.08], [-1.06, 4.6, 34.67], [-2.95, 6.49, 34.13], [1.02, 5.0, 33.18], [-0.76, 6.76, 32.76]], "largest_force_eV_per_A": 0.042}, "notes_on_the_results": {"warnings": ["The Fermi level has reached r²SCAN's own valence band, whose carriers hold it back, so the barriers are less sure. The edges are read just behind the relaxed atoms.", "The joined cell has rearranged, moving an atom of Se in Ag₂BaSnSe₄ by 2.2 Å, and another search could end elsewhere.", "The crystals have begun to react or mix, and the values include that. These atoms have lost at least half of their shortest bonds to their own crystal, and are bonded to the other: 1 Se of Ag₂BaSnSe₄ (from Ag to Nb)."]}, "run_times": ["structure search with the learned potential PET-MAD and D3 (180 atoms): 218 s on 16 vCPUs (AMD EPYC).", "r²SCAN+rVV10 potentials and edges of a bulk crystal in our DFT code (8 atoms): 8 s on 16 vCPUs (AMD EPYC).", "HSE06 band edges of a bulk crystal in our DFT code (8 atoms): 16 s on 16 vCPUs (AMD EPYC).", "r²SCAN+rVV10 relaxation of a slab in our DFT code, 5 runs (84 to 180 atoms): 105 to 1,452 s each on 16 vCPUs (Intel Xeon).", "r²SCAN+rVV10 single point of a slab in our DFT code, 2 runs (180 atoms): 397 to 538 s each on 60 vCPUs (AMD EPYC, Intel Xeon).", "r²SCAN+rVV10 single point of a slab in our DFT code, 3 runs (84 to 96 atoms): 126 to 310 s each on 16 vCPUs (Intel Xeon)."]}